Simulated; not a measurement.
{"formula": "MnAs2Se4", "space_group": "C2/m", "property": "Bader charges", "method": {"name": "r²SCAN+rVV10, with Bader's analysis of the density", "program": "our DFT code", "known_error": "In our tests on over 100 crystals, our DFT code's and VASP's mean charges of an element differed by 0.01 e in the median, and by about 0.3 e at most, in perchlorates, where our DFT code's match a calculation with all the electrons."}, "notes": ["Sites are numbered by element in the order of the structure's list, and are given only where an element's atoms differ by 0.05 e or more.", "A Bader charge is not an oxidation state: in a salt it's usually smaller, and in an alloy it also counts how the atoms share the space.", "Our own script averages the atoms' charges, and gives any maximum of the density on a bond between two like atoms of a non-metal or metalloid to those atoms.", "The remaining notes are on the crystal's structure and ground state.", "A non-collinear magnetic order, of which none was calculated, may be lower.", "Without a U, the gap in r²SCAN+rVV10 of a compound with moments on an open d shell can be several times too narrow.", "r²SCAN+rVV10 can choose the wrong magnetic order, or give one to a crystal that really has none."], "values": {"mean_charges_e": {"Mn": 1.16, "As": 0.61, "Se": -0.6}, "charges_of_unlike_sites_e": {"Se1": -0.67, "Se2": -0.53, "Se3": -0.64, "Se4": -0.54}, "mean_basin_volumes_Å3": {"Mn": 12.2, "As": 19.5, "Se": 28.7}}, "structure": {"cell": {"a": 13.154, "b": 3.76, "c": 14.923, "beta": 115.92}, "sites": [["Mn", "2a", 0, 0, 0], ["Mn", "2d", 0, 0.5, 0.5], ["As", "4i", 0.1418, 0, 0.3822], ["As", "4i", 0.2386, 0, 0.8751], ["Se", "4i", 0.1598, 0, 0.5516], ["Se", "4i", 0.1706, 0, 0.1799], ["Se", "4i", 0.3831, 0, 0.0449], ["Se", "4i", 0.497, 0, 0.3188]], "relaxed_in": "r²SCAN+rVV10", "starting_structure": "a guess, made by putting other elements into another crystal's structure, and relaxing or resizing it with learned potentials"}, "ground_state": {"method": "r²SCAN+rVV10", "program": "our DFT code", "energy_above_hull_meV_per_atom": 19, "magnetic_order": "antiferromagnetic"}, "run_times": {"this_property": ["Our DFT code, r²SCAN+rVV10 single point with Bader charges (28 atoms, 72 k-points, spin-polarised): 74 s on 16 vCPUs (AMD EPYC)."]}}